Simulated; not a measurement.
{"formula": "FrZnH3", "space_group": "P2_1/c", "property": "band gap", "method": {"name": "HSE06, without phonons or spin–orbit coupling, but for the values that name the coupling", "program": "dft", "known_error": "In our tests on crystals other than halides to which it gave 4 to 6 eV, HSE06 missed 14 measured band gaps by 0.4 eV on average, nearly always too narrow, and 28 edges of absorption by as much, either way."}, "notes": ["The change that spin–orbit coupling makes to the gap is from HSE06 made self-consistent with it.", "Coordinates of k are in the reciprocal axes of the conventional cell.", "The remaining notes are on the crystal's structure and ground state.", "Nearly all the compounds of Fr from which the hull is built are copies of like elements' compounds, so a missing competing phase is likelier than usual."], "values": {"band_gap_eV": 4.72, "gap_type": "direct", "valence_top_at": "zone-boundary point k = (0.5, 0, 0)", "conduction_bottom_at": "zone-boundary point k = (0.5, 0, 0)", "least_direct_gap_eV": 4.72, "band_gap_with_spin_orbit_eV": 4.72, "least_direct_gap_with_spin_orbit_eV": 4.72}, "structure": {"cell": {"a": 6.864, "b": 5.613, "c": 12.222, "beta": 116.35}, "sites": [["Fr", "4e", 0.2223, 0.2463, 0.1803], ["Zn", "4e", 0.3741, 0.6761, 0.969], ["H", "4e", 0.2819, 0.7349, 0.5612], ["H", "4e", 0.2828, 0.7309, 0.3314], ["H", "4e", 0.3473, 0.1409, 0.4614]], "relaxed_in": "r²SCAN", "starting_structure": "a guess, made by putting other elements into another crystal's structure, with its cell estimated from like compounds, by learned potentials and a fit to DFT's volumes"}, "ground_state": {"method": "r²SCAN", "program": "dft", "energy_above_hull_meV_per_atom": 0, "band_gap_eV": 4.04, "band_gap_with_spin_orbit_eV": 4.04, "magnetic_order": "none"}, "run_times": {"this_property": ["HSE06 single point with band energies (20 atoms, 18 k-points, bands at 6 k-points): 29 s on 32 vCPUs (Intel Xeon).", "HSE06 single point with band energies (20 atoms, 12 k-points, bands at 1 k-point): 14 s on 16 vCPUs (Intel Xeon).", "HSE06+SOC single point with band energies (20 atoms, 12 k-points, bands at 1 k-point): 11 min on 32 vCPUs (Intel Xeon).", "Together these used 6.1 vCPU-hours."]}}